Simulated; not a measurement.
{"series": "Diffusion of H along grain boundaries of Cu (fcc)", "what_changes": "the boundary", "about": "These values are gathered from the members' own records, and the series may have further members that aren't given here. A pair of members is compared in the methods that have both. The methods disagree on it if two put it in opposite orders, each by more than any stated margin, and it's otherwise too close to tell if one is within that margin. Signs are counted likewise. A percentage is null where the mean size is within the margin. Agreement between methods doesn't show that they're right.", "quantities": [{"quantity": "activation energy in the easiest direction, in eV", "methods_and_checks": ["r²SCAN forms and saddles in the DFT code, from a learned potential's search, with the other methods as single points on those structures, scaled to their own lattices. They're at 0 K, with one defect in a small periodic cell. Each activation energy counts from the lowest state in its own cell, so a boundary that binds the mover can have a higher one than the crystal and still carry more. H, B, C, N and O were made to travel only as interstitials. This sort missed its lab check, of activation energies in metals. Differences between guests in one metal were off by 0.41 eV, or 148% of their measured size. Differences between metals' self-diffusion were off by 0.50 eV, or 54% of their measured size. Most guests' measurements are of the triple product, which includes segregation, and were compared with the route's top over the guest in the perfect crystal. The median of three of our higher-energy boundaries stood for a polycrystal. Each was taken in its easiest direction, though a real polycrystal needs the harder ones too."], "members": [{"member": "Σ3 (111)[1-10] symmetric tilt boundary", "r²SCAN": 0.36, "PBEsol": 0.4, "RPBE": 0.31}, {"member": "Σ11 (113)[1-10] symmetric tilt boundary", "r²SCAN": 0.29, "PBEsol": 0.34, "RPBE": 0.25}, {"member": "Σ7 (111) twist boundary", "r²SCAN": 0.37, "PBEsol": 0.42, "RPBE": 0.31}, {"member": "Σ3 (112)[1-10] symmetric tilt boundary", "r²SCAN": 0.18, "PBEsol": 0.18, "RPBE": 0.16}, {"member": "Σ9 (114)[1-10] symmetric tilt boundary", "r²SCAN": 0.23, "PBEsol": 0.27, "RPBE": 0.19}, {"member": "Σ9 (111)/(-1-15)[1-10] asymmetric tilt boundary", "r²SCAN": 0.13, "PBEsol": 0.09, "RPBE": 0.11}, {"member": "Σ27 (115)[1-10] symmetric tilt boundary", "r²SCAN": 0.18, "PBEsol": 0.2, "RPBE": 0.16}, {"member": "Σ11 (332)[1-10] symmetric tilt boundary", "r²SCAN": 0.08, "PBEsol": 0.11, "RPBE": 0.07}, {"member": "Σ5 (001) twist boundary", "r²SCAN": 0.26, "PBEsol": 0.28, "RPBE": 0.22}, {"member": "Σ13 (320)[001] symmetric tilt boundary", "r²SCAN": 0.22, "PBEsol": 0.29, "RPBE": 0.17}, {"member": "Σ9 (221)[1-10] symmetric tilt boundary", "r²SCAN": 0.16, "PBEsol": 0.12, "RPBE": 0.15}, {"member": "Σ19 (331)[1-10] symmetric tilt boundary", "r²SCAN": 0.16, "PBEsol": 0.12, "RPBE": 0.14}, {"member": "Σ13 (431)[-111] symmetric tilt boundary", "r²SCAN": 0.18, "PBEsol": 0.16, "RPBE": 0.17}, {"member": "Σ13 (510)[001] symmetric tilt boundary", "r²SCAN": 0.15, "PBEsol": 0.17, "RPBE": 0.14}, {"member": "Σ7 (321)[-111] symmetric tilt boundary", "r²SCAN": 0.2, "PBEsol": 0.15, "RPBE": 0.17}, {"member": "Σ5 (310)[001] symmetric tilt boundary", "r²SCAN": 0.19, "PBEsol": 0.21, "RPBE": 0.18}, {"member": "Σ17 (410)[001] symmetric tilt boundary", "r²SCAN": 0.16, "PBEsol": 0.2, "RPBE": 0.15}, {"member": "Σ5 (210)[001] symmetric tilt boundary", "r²SCAN": 0.17, "PBEsol": 0.23, "RPBE": 0.15}], "agreement": {"margin": 0.05, "all methods": {"on_each_member's_sign": {"agree": 18, "disagree": 0}, "on_each_pair's_order": {"agree": 65, "disagree": 0, "too_close_to_tell": 88}}, "PBEsol against r²SCAN": {"on_each_member's_sign": {"agree": 18, "disagree": 0}, "on_each_pair's_order": {"agree": 76, "disagree": 0, "too_close_to_tell": 77}, "mean_difference": 0.015, "mean_absolute_difference_as_percent_of_the_mean_size": 17.7, "mean_absolute_difference_in_changes_between_members_as_percent_of_their_mean_size": 53.1}, "RPBE against r²SCAN": {"on_each_member's_sign": {"agree": 18, "disagree": 0}, "on_each_pair's_order": {"agree": 71, "disagree": 0, "too_close_to_tell": 82}, "mean_difference": -0.0261, "mean_absolute_difference_as_percent_of_the_mean_size": 12.8, "mean_absolute_difference_in_changes_between_members_as_percent_of_their_mean_size": 22.6}}}, {"quantity": "segregation energy of the lowest state, in eV (negative where it's bound)", "methods_and_checks": ["r²SCAN forms and saddles in the DFT code, from a learned potential's search, with the other methods as single points on those structures, scaled to their own lattices. They're at 0 K, with one defect in a small periodic cell. Each activation energy counts from the lowest state in its own cell, so a boundary that binds the mover can have a higher one than the crystal and still carry more. H, B, C, N and O were made to travel only as interstitials. This sort missed its lab check, of activation energies in metals. Differences between guests in one metal were off by 0.41 eV, or 148% of their measured size. Differences between metals' self-diffusion were off by 0.50 eV, or 54% of their measured size. Most guests' measurements are of the triple product, which includes segregation, and were compared with the route's top over the guest in the perfect crystal. The median of three of our higher-energy boundaries stood for a polycrystal. Each was taken in its easiest direction, though a real polycrystal needs the harder ones too."], "members": [{"member": "Σ3 (111)[1-10] symmetric tilt boundary", "r²SCAN": -0.01, "PBEsol": -0.01, "RPBE": 0.0}, {"member": "Σ11 (113)[1-10] symmetric tilt boundary", "r²SCAN": -0.11, "PBEsol": -0.1, "RPBE": -0.08}, {"member": "Σ7 (111) twist boundary", "r²SCAN": -0.15, "PBEsol": -0.16, "RPBE": -0.11}, {"member": "Σ3 (112)[1-10] symmetric tilt boundary", "r²SCAN": -0.07, "PBEsol": -0.07, "RPBE": -0.05}, {"member": "Σ9 (114)[1-10] symmetric tilt boundary", "r²SCAN": -0.11, "PBEsol": -0.11, "RPBE": -0.08}, {"member": "Σ9 (111)/(-1-15)[1-10] asymmetric tilt boundary", "r²SCAN": -0.12, "PBEsol": -0.08, "RPBE": -0.09}, {"member": "Σ27 (115)[1-10] symmetric tilt boundary", "r²SCAN": -0.13, "PBEsol": -0.13, "RPBE": -0.1}, {"member": "Σ11 (332)[1-10] symmetric tilt boundary", "r²SCAN": -0.18, "PBEsol": -0.17, "RPBE": -0.13}, {"member": "Σ5 (001) twist boundary", "r²SCAN": -0.19, "PBEsol": -0.14, "RPBE": -0.15}, {"member": "Σ13 (320)[001] symmetric tilt boundary", "r²SCAN": -0.26, "PBEsol": -0.25, "RPBE": -0.19}, {"member": "Σ9 (221)[1-10] symmetric tilt boundary", "r²SCAN": -0.2, "PBEsol": -0.18, "RPBE": -0.15}, {"member": "Σ19 (331)[1-10] symmetric tilt boundary", "r²SCAN": -0.26, "PBEsol": -0.23, "RPBE": -0.2}, {"member": "Σ13 (431)[-111] symmetric tilt boundary", "r²SCAN": -0.2, "PBEsol": -0.18, "RPBE": -0.16}, {"member": "Σ13 (510)[001] symmetric tilt boundary", "r²SCAN": -0.29, "PBEsol": -0.28, "RPBE": -0.23}, {"member": "Σ7 (321)[-111] symmetric tilt boundary", "r²SCAN": -0.16, "PBEsol": -0.15, "RPBE": -0.12}, {"member": "Σ5 (310)[001] symmetric tilt boundary", "r²SCAN": -0.23, "PBEsol": -0.22, "RPBE": -0.19}, {"member": "Σ17 (410)[001] symmetric tilt boundary", "r²SCAN": -0.27, "PBEsol": -0.26, "RPBE": -0.22}, {"member": "Σ5 (210)[001] symmetric tilt boundary", "r²SCAN": -0.28, "PBEsol": -0.26, "RPBE": -0.22}], "agreement": {"margin": 0.05, "all methods": {"on_each_member's_sign": {"agree": 16, "disagree": 0, "too_close_to_tell": 2}, "on_each_pair's_order": {"agree": 85, "disagree": 0, "too_close_to_tell": 68}}, "PBEsol against r²SCAN": {"on_each_member's_sign": {"agree": 17, "disagree": 0, "too_close_to_tell": 1}, "on_each_pair's_order": {"agree": 95, "disagree": 0, "too_close_to_tell": 58}, "mean_difference": 0.0133, "mean_absolute_difference_as_percent_of_the_mean_size": 8.1, "mean_absolute_difference_in_changes_between_members_as_percent_of_their_mean_size": 17.7}, "RPBE against r²SCAN": {"on_each_member's_sign": {"agree": 16, "disagree": 0, "too_close_to_tell": 2}, "on_each_pair's_order": {"agree": 88, "disagree": 0, "too_close_to_tell": 65}, "mean_difference": 0.0417, "mean_absolute_difference_as_percent_of_the_mean_size": 23.3, "mean_absolute_difference_in_changes_between_members_as_percent_of_their_mean_size": 19.4}}}, {"quantity": "activation energy in the easiest direction less the perfect crystal's, in eV", "methods_and_checks": ["r²SCAN forms and saddles in the DFT code, from a learned potential's search, with the other methods as single points on those structures, scaled to their own lattices. They're at 0 K, with one defect in a small periodic cell. Each activation energy counts from the lowest state in its own cell, so a boundary that binds the mover can have a higher one than the crystal and still carry more. H, B, C, N and O were made to travel only as interstitials. This sort missed its lab check, of activation energies in metals. Differences between guests in one metal were off by 0.41 eV, or 148% of their measured size. Differences between metals' self-diffusion were off by 0.50 eV, or 54% of their measured size. Most guests' measurements are of the triple product, which includes segregation, and were compared with the route's top over the guest in the perfect crystal. The median of three of our higher-energy boundaries stood for a polycrystal. Each was taken in its easiest direction, though a real polycrystal needs the harder ones too."], "members": [{"member": "Σ3 (111)[1-10] symmetric tilt boundary", "r²SCAN": 0.0, "PBEsol": 0.0, "RPBE": 0.0}, {"member": "Σ11 (113)[1-10] symmetric tilt boundary", "r²SCAN": -0.07, "PBEsol": -0.06, "RPBE": -0.06}, {"member": "Σ7 (111) twist boundary", "r²SCAN": 0.01, "PBEsol": 0.01, "RPBE": 0.0}, {"member": "Σ3 (112)[1-10] symmetric tilt boundary", "r²SCAN": -0.18, "PBEsol": -0.22, "RPBE": -0.16}, {"member": "Σ9 (114)[1-10] symmetric tilt boundary", "r²SCAN": -0.13, "PBEsol": -0.14, "RPBE": -0.12}, {"member": "Σ9 (111)/(-1-15)[1-10] asymmetric tilt boundary", "r²SCAN": -0.23, "PBEsol": -0.31, "RPBE": -0.2}, {"member": "Σ27 (115)[1-10] symmetric tilt boundary", "r²SCAN": -0.18, "PBEsol": -0.2, "RPBE": -0.15}, {"member": "Σ11 (332)[1-10] symmetric tilt boundary", "r²SCAN": -0.28, "PBEsol": -0.29, "RPBE": -0.24}, {"member": "Σ5 (001) twist boundary", "r²SCAN": -0.1, "PBEsol": -0.13, "RPBE": -0.09}, {"member": "Σ13 (320)[001] symmetric tilt boundary", "r²SCAN": -0.15, "PBEsol": -0.11, "RPBE": -0.15}, {"member": "Σ9 (221)[1-10] symmetric tilt boundary", "r²SCAN": -0.2, "PBEsol": -0.28, "RPBE": -0.16}, {"member": "Σ19 (331)[1-10] symmetric tilt boundary", "r²SCAN": -0.2, "PBEsol": -0.29, "RPBE": -0.17}, {"member": "Σ13 (431)[-111] symmetric tilt boundary", "r²SCAN": -0.18, "PBEsol": -0.24, "RPBE": -0.15}, {"member": "Σ13 (510)[001] symmetric tilt boundary", "r²SCAN": -0.21, "PBEsol": -0.23, "RPBE": -0.17}, {"member": "Σ7 (321)[-111] symmetric tilt boundary", "r²SCAN": -0.16, "PBEsol": -0.25, "RPBE": -0.14}, {"member": "Σ5 (310)[001] symmetric tilt boundary", "r²SCAN": -0.17, "PBEsol": -0.2, "RPBE": -0.14}, {"member": "Σ17 (410)[001] symmetric tilt boundary", "r²SCAN": -0.2, "PBEsol": -0.21, "RPBE": -0.16}, {"member": "Σ5 (210)[001] symmetric tilt boundary", "r²SCAN": -0.19, "PBEsol": -0.18, "RPBE": -0.16}], "agreement": {"margin": 0.05, "all methods": {"on_each_member's_sign": {"agree": 16, "disagree": 0, "too_close_to_tell": 2}, "on_each_pair's_order": {"agree": 65, "disagree": 0, "too_close_to_tell": 88}}, "PBEsol against r²SCAN": {"on_each_member's_sign": {"agree": 16, "disagree": 0, "too_close_to_tell": 2}, "on_each_pair's_order": {"agree": 73, "disagree": 0, "too_close_to_tell": 80}, "mean_difference": -0.0283, "mean_absolute_difference_as_percent_of_the_mean_size": 22.2, "mean_absolute_difference_in_changes_between_members_as_percent_of_their_mean_size": 53.5}, "RPBE against r²SCAN": {"on_each_member's_sign": {"agree": 16, "disagree": 0, "too_close_to_tell": 2}, "on_each_pair's_order": {"agree": 71, "disagree": 0, "too_close_to_tell": 82}, "mean_difference": 0.0222, "mean_absolute_difference_as_percent_of_the_mean_size": 14.8, "mean_absolute_difference_in_changes_between_members_as_percent_of_their_mean_size": 21.7}}}, {"quantity": "activation energy of that mover's dilute flux in the easiest direction less the perfect crystal's, in eV (with the segregation energy counted)", "methods_and_checks": ["r²SCAN forms and saddles in the DFT code, from a learned potential's search, with the other methods as single points on those structures, scaled to their own lattices. They're at 0 K, with one defect in a small periodic cell. Each activation energy counts from the lowest state in its own cell, so a boundary that binds the mover can have a higher one than the crystal and still carry more. H, B, C, N and O were made to travel only as interstitials. This sort missed its lab check, of activation energies in metals. Differences between guests in one metal were off by 0.41 eV, or 148% of their measured size. Differences between metals' self-diffusion were off by 0.50 eV, or 54% of their measured size. Most guests' measurements are of the triple product, which includes segregation, and were compared with the route's top over the guest in the perfect crystal. The median of three of our higher-energy boundaries stood for a polycrystal. Each was taken in its easiest direction, though a real polycrystal needs the harder ones too."], "members": [{"member": "Σ3 (111)[1-10] symmetric tilt boundary", "r²SCAN": 0.0, "PBEsol": -0.01, "RPBE": 0.0}, {"member": "Σ11 (113)[1-10] symmetric tilt boundary", "r²SCAN": -0.18, "PBEsol": -0.17, "RPBE": -0.14}, {"member": "Σ7 (111) twist boundary", "r²SCAN": -0.14, "PBEsol": -0.15, "RPBE": -0.11}, {"member": "Σ3 (112)[1-10] symmetric tilt boundary", "r²SCAN": -0.25, "PBEsol": -0.29, "RPBE": -0.21}, {"member": "Σ9 (114)[1-10] symmetric tilt boundary", "r²SCAN": -0.24, "PBEsol": -0.25, "RPBE": -0.2}, {"member": "Σ9 (111)/(-1-15)[1-10] asymmetric tilt boundary", "r²SCAN": -0.35, "PBEsol": -0.39, "RPBE": -0.29}, {"member": "Σ27 (115)[1-10] symmetric tilt boundary", "r²SCAN": -0.31, "PBEsol": -0.33, "RPBE": -0.25}, {"member": "Σ11 (332)[1-10] symmetric tilt boundary", "r²SCAN": -0.46, "PBEsol": -0.46, "RPBE": -0.37}, {"member": "Σ5 (001) twist boundary", "r²SCAN": -0.29, "PBEsol": -0.26, "RPBE": -0.24}, {"member": "Σ13 (320)[001] symmetric tilt boundary", "r²SCAN": -0.4, "PBEsol": -0.37, "RPBE": -0.34}, {"member": "Σ9 (221)[1-10] symmetric tilt boundary", "r²SCAN": -0.4, "PBEsol": -0.46, "RPBE": -0.31}, {"member": "Σ19 (331)[1-10] symmetric tilt boundary", "r²SCAN": -0.46, "PBEsol": -0.52, "RPBE": -0.37}, {"member": "Σ13 (431)[-111] symmetric tilt boundary", "r²SCAN": -0.38, "PBEsol": -0.42, "RPBE": -0.3}, {"member": "Σ13 (510)[001] symmetric tilt boundary", "r²SCAN": -0.5, "PBEsol": -0.5, "RPBE": -0.4}, {"member": "Σ7 (321)[-111] symmetric tilt boundary", "r²SCAN": -0.32, "PBEsol": -0.4, "RPBE": -0.26}, {"member": "Σ5 (310)[001] symmetric tilt boundary", "r²SCAN": -0.4, "PBEsol": -0.41, "RPBE": -0.32}, {"member": "Σ17 (410)[001] symmetric tilt boundary", "r²SCAN": -0.47, "PBEsol": -0.47, "RPBE": -0.38}, {"member": "Σ5 (210)[001] symmetric tilt boundary", "r²SCAN": -0.46, "PBEsol": -0.44, "RPBE": -0.38}], "agreement": {"margin": 0.05, "all methods": {"on_each_member's_sign": {"agree": 17, "disagree": 0, "too_close_to_tell": 1}, "on_each_pair's_order": {"agree": 98, "disagree": 0, "too_close_to_tell": 55}}, "PBEsol against r²SCAN": {"on_each_member's_sign": {"agree": 17, "disagree": 0, "too_close_to_tell": 1}, "on_each_pair's_order": {"agree": 108, "disagree": 0, "too_close_to_tell": 45}, "mean_difference": -0.0161, "mean_absolute_difference_as_percent_of_the_mean_size": 7.8, "mean_absolute_difference_in_changes_between_members_as_percent_of_their_mean_size": 24.2}, "RPBE against r²SCAN": {"on_each_member's_sign": {"agree": 17, "disagree": 0, "too_close_to_tell": 1}, "on_each_pair's_order": {"agree": 111, "disagree": 0, "too_close_to_tell": 42}, "mean_difference": 0.0633, "mean_absolute_difference_as_percent_of_the_mean_size": 19.0, "mean_absolute_difference_in_changes_between_members_as_percent_of_their_mean_size": 20.2}}}]}